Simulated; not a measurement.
{"material": "Cmcm YGe₃(010) on Pnma LaAsTe(001)", "family": "metals on semiconductors and insulators", "design": {"substrate": "LaAsTe", "film": "YGe3", "fit": 1}, "method": "One abrupt interface between two stoichiometric slabs in vacuum, at 0 K, with the film strained to the substrate. Indices are on the axes of each space group's standard setting. Each crystal was relaxed beforehand in r²SCAN+rVV10 in VASP. The learned potential PET-MAD ranked its faces and endings, and with D3 chose the arrangement, and but for magnetic metals and some other magnets set the film's thinning and inner displacements and each slab's far face, which DFT holds as they are. r²SCAN+rVV10 in our DFT code (PAW, 480 eV, dipole correction) relaxed up to 6 Å on each side of the interface, and the same atoms of each slab alone, for up to three pairs of endings. The values are those of the pair with the highest work of separation less the cost of its two cuts, which is the potential's less what the bare slabs gain in DFT. Band edges are those of the unstrained bulk crystals in HSE06, plus any spin–orbit shift from r²SCAN in VASP, lined up by the atoms' potentials in each slab's middle, and followed to the interface along any field there.", "check_against_measurements": {"summary": "The barriers were compared with published measurements on 249 pairs, whatever face was measured and with a pair's two barriers related by its measured gap, and were 0.45 eV off for electrons and 0.53 for holes (root mean square), with the largest misses on wide gaps. Their differences between two substrates under one metal beat predicting none, though for electrons only narrowly without the gaps of over 5 eV, but those between two metals on one substrate didn't: they were 0.44 eV off against 0.38, though 70% of those measured at 0.2 eV or more had the right sign. The works were compared with those of 62 pairs, mostly from liquid drops on ceramics or glass and then raised by 28% (the median by which the solid metals' calculated surface energies exceed their liquids' measured surface tensions), and were 0.76 J/m² too high on average, most of all on nitrides, SiC and diamond, and their differences were worse than predicting none (1.04 against 0.54 J/m²). The dipole is unchecked. Where two metals' barriers were calculated to differ by 0.65 eV or more, the measured difference was typically a third of that, so a ranking of metals is the calculation's, and may not hold in real contacts. The 25 electron barriers that were calculated at 0.6 eV or less, with 1.5 eV or more for holes, were 0.5 eV too low on average. About a fifth of the library was added after this comparison: most of its magnets, ordered alloys and semimetals, every crystal of over 24 atoms, and those with Pr, Nd or a noble gas. Eleven electron barriers with those metals, seven of them Cr's, were then 0.77 eV off, or 0.43 without Cr on BN, which was 2.2 eV too low. Three more were stopped unfinished.", "properties": {"electron barrier": {"bar": "missed, with an error in a change of substrate of 0.63 eV, against a bar of 0.40 and 1.31 for predicting no change", "least_change_taken_as_resolved": "0.65 eV"}, "hole barrier": {"bar": "missed, with an error in a change of substrate of 0.80 eV, against a bar of 0.40 and 1.71 for predicting no change", "least_change_taken_as_resolved": "0.8 eV"}}, "failed": {"a barrier's change between two metals on one substrate": "an error of 0.44 eV, against a bar of 0.40 and 0.38 for predicting no change", "work of separation": "an error in a change of 1.04 J/m², against a bar of 0.45 and 0.54 for predicting no change"}}, "known_limit": "Against measurements of liquid metals on crystals with a gap, this method's works of separation did worse than predicting no change. They are those of ideal, clean faces, and can be many times the measured ones, above all on diamond, SiC and nitrides.", "warnings": ["Spin–orbit coupling may close or invert LaAsTe's gap, which these edges don't allow for, so they may be out by a few tenths of an eV.", "Nothing tests how far the two crystals would react in time, or whether this interface could be grown. Other faces, endings or oxygen contents can give very different values."], "caution": "Some of these results are doubtful; see the notes after them.", "substrate": {"formula": "LaAsTe", "space_group": "Pnma", "lattice_lengths_A": [7.898, 4.183, 10.36], "face": "(001)", "cells_in_the_ending": 1, "outer_planes_before_relaxing": "LaTe, As at 1.2 Å, As at 2.0 Å", "on_the_relaxed_bare_face": "each element's outermost atom lies at a depth of 0.0 Å for Te, 0.5 Å for La and 1.2 Å for As", "hse06_gap_eV": 0.46, "r2scan_rvv10_gap_without_spin_orbit_coupling_eV": 0.27, "spin_orbit_coupling_included": true, "bare_ionisation_energy_eV": 4.18, "bare_electron_affinity_eV": 3.72}, "film": {"formula": "YGe3", "space_group": "Cmcm", "lattice_lengths_A": [3.998, 21.045, 3.886], "face": "(010)", "cells_in_the_ending": 1, "outer_planes_before_relaxing": "Y, Ge at 1.0 Å, Ge at 2.6 Å", "on_the_relaxed_bare_face": "each element's outermost atom lies at a depth of 0.0 Å for Y and 0.4 Å for Ge", "note": "The lattice lengths are the unstrained crystal's, and the bare levels the strained film's.", "bare_work_function_eV": 2.49}, "fit": "2 cells of YGe₃(010) on 1 of LaAsTe(001), with [100] along [010], in 33.0 Å² and 62 atoms; the film is strained by +4.6% and +1.6% in the plane and −2.0% along its normal", "values": {"electron_barrier_eV": -0.17, "hole_barrier_eV": 0.62, "work_of_separation_J_per_m2": 1.45, "shortest_distance_across_A": 2.89, "interface_dipole_eV": -1.06}, "standard_errors": {"electron_barrier_eV": 0.2, "hole_barrier_eV": 0.2, "interface_dipole_eV": 0.2}, "definitions": {"electron_barrier_eV": "The substrate's conduction edge less the Fermi level.", "hole_barrier_eV": "The Fermi level less the substrate's valence edge.", "work_of_separation_J_per_m2": "The energy to part the interface into two relaxed slabs, with the film still strained.", "shortest_distance_across_A": "The shortest distance between an atom of the substrate and one of the film.", "interface_dipole_eV": "How far joining raises the film's levels against the substrate's, from where a common vacuum level puts them.", "standard_errors": "Rough allowances for tied endings, a field in a slab, charge in r²SCAN's bands or a semimetal's gap on the k-mesh. They aren't statistical, and leave out the method's own error."}, "search": ["the learned potential PET-MAD, with D3's dispersion, relaxed 30 placings of 3 pairs of endings, and has a work of separation of 1.54 J/m² for this one", "LaAsTe ends, before relaxing and in one cell of its face, in LaTe, As at 1.2 Å, As at 2.0 Å", "YGe₃ ends, before relaxing and in one cell of its face, in Y, Ge at 1.0 Å, Ge at 2.6 Å"], "other_endings": ["in the same DFT with YGe₃ ending in Ge₂, Ge₂ at 2.5 Å, which ranks 0.17 J/m² behind: electron barrier 0.24 eV, hole barrier 0.21 eV, dipole +0.90 eV and work of separation 1.23 J/m², with a bare work function of 4.86 eV for YGe₃ and Ge–Te nearest across (its joined cell's furthest atom, of Ge, moved 0.87 Å)", "in the same DFT with YGe₃ ending in Ge₂, Y at 2.3 Å, which ranks 0.41 J/m² behind: electron barrier 0.32 eV, hole barrier 0.14 eV, dipole +1.02 eV and work of separation 0.83 J/m², with a bare work function of 5.06 eV for YGe₃ and Ge–Te nearest across (its joined cell's furthest atom, of Ge, moved 0.95 Å; less sure, for charge in r²SCAN's own bands and a rearranged bare slab)"], "bonding": "shortest distance across 2.89 Å (Y–Te, the film's atom first); contacts within 1.17 times their covalent radii and 0.7 Å of both atoms' shortest: Y–Te 6.1 per nm² at 2.89–3.25 Å, Ge–La 3.0 per nm² at 3.23 Å, Y–As 9.1 per nm² at 3.42–3.60 Å", "structure": {"cell_A": [[4.183, 0.0, 0.0], [0.0, 7.898, 0.0], [0.0, 0.0, 60.48]], "symbols": "La Te As As Te La La Te As As Te La La Te As As Te La La Te As As Te La La Te As As Te La Ge Ge Ge Ge Y Ge Ge Y Ge Ge Ge Ge Y Ge Ge Y Ge Ge Ge Ge Y Ge Ge Y Ge Ge Ge Ge Y Ge Ge Y", "substrate_atoms": 30, "positions_from_the_learned_potential_A": [[3.15, 5.45, 8.48], [1.05, 3.26, 7.89], [3.14, 0.6, 9.11], [1.05, 7.23, 10.03], [3.14, 4.53, 11.42], [1.05, 2.13, 11.18], [1.05, 6.13, 13.24], [3.14, 0.73, 13.29], [1.05, 3.25, 14.45], [3.14, 4.65, 15.25], [1.05, 7.17, 16.42], [3.14, 1.76, 16.47], [3.14, 5.71, 18.42], [1.05, 3.22, 18.47], [3.14, 0.7, 19.63], [1.05, 7.2, 20.43], [3.14, 4.68, 21.6], [1.05, 2.18, 21.65], [1.05, 6.13, 23.6], [3.14, 0.73, 23.65], [1.05, 3.25, 24.81], [3.14, 4.65, 25.61], [1.05, 7.17, 26.78], [3.14, 1.76, 26.83], [3.14, 5.72, 28.79], [1.05, 3.31, 28.66], [3.13, 0.47, 30.28], [1.05, 7.09, 31.09], [3.13, 4.66, 31.9], [1.04, 2.22, 31.61], [1.03, 7.53, 52.59], [3.13, 1.61, 52.53], [1.08, 7.54, 50.11], [3.12, 1.61, 50.03], [1.04, 1.62, 47.82], [3.13, 7.54, 46.92], [3.13, 1.62, 45.31], [1.04, 7.54, 44.42], [3.13, 7.54, 42.23], [1.05, 1.62, 42.15], [3.14, 7.54, 39.77], [1.04, 1.62, 39.69], [3.13, 1.57, 37.53], [1.04, 7.6, 36.52], [1.04, 1.51, 34.69], [3.12, 7.33, 33.85], [1.03, 3.58, 52.59], [3.13, 5.56, 52.53], [1.08, 3.59, 50.11], [3.12, 5.56, 50.03], [1.04, 5.56, 47.82], [3.13, 3.59, 46.92], [3.13, 5.57, 45.31], [1.04, 3.59, 44.42], [3.13, 3.59, 42.23], [1.05, 5.56, 42.15], [3.14, 3.59, 39.77], [1.04, 5.57, 39.69], [3.13, 5.61, 37.53], [1.04, 3.52, 36.69], [1.03, 5.57, 35.1], [3.13, 3.58, 34.57]], "relaxed_positions_A": [[3.15, 5.45, 8.48], [1.05, 3.26, 7.89], [3.14, 0.6, 9.11], [1.05, 7.23, 10.03], [3.14, 4.53, 11.42], [1.05, 2.13, 11.18], [1.05, 6.13, 13.24], [3.14, 0.73, 13.29], [1.05, 3.25, 14.45], [3.14, 4.65, 15.25], [1.05, 7.17, 16.42], [3.14, 1.76, 16.47], [3.14, 5.71, 18.42], [1.05, 3.22, 18.47], [3.14, 0.7, 19.63], [1.05, 7.2, 20.43], [3.14, 4.68, 21.6], [1.05, 2.18, 21.65], [1.05, 6.13, 23.6], [3.14, 0.73, 23.65], [1.05, 3.25, 24.81], [3.14, 4.65, 25.61], [1.05, 7.17, 26.78], [3.14, 1.76, 26.83], [3.14, 5.74, 28.83], [1.05, 3.34, 28.65], [3.13, 0.41, 30.34], [1.04, 7.17, 31.07], [3.13, 4.63, 31.88], [1.04, 2.21, 31.59], [1.04, 7.48, 52.6], [3.13, 1.56, 52.54], [1.08, 7.49, 50.12], [3.12, 1.56, 50.05], [1.04, 1.57, 47.83], [3.13, 7.49, 46.93], [3.13, 1.57, 45.32], [1.04, 7.49, 44.43], [3.13, 7.49, 42.24], [1.05, 1.57, 42.17], [3.14, 7.49, 39.78], [1.04, 1.57, 39.7], [3.13, 1.52, 37.53], [1.04, 7.55, 36.51], [1.04, 1.5, 34.73], [3.13, 7.26, 33.79], [1.04, 3.54, 52.6], [3.13, 5.51, 52.54], [1.08, 3.54, 50.12], [3.12, 5.51, 50.05], [1.04, 5.52, 47.83], [3.13, 3.54, 46.93], [3.13, 5.52, 45.32], [1.04, 3.54, 44.43], [3.13, 3.54, 42.24], [1.05, 5.52, 42.17], [3.14, 3.54, 39.78], [1.04, 5.52, 39.7], [3.13, 5.57, 37.52], [1.04, 3.49, 36.69], [1.04, 5.53, 35.06], [3.13, 3.54, 34.55]], "largest_force_eV_per_A": 0.054}, "notes_on_the_results": {"warnings": ["The Fermi level has reached r²SCAN's own conduction band, whose carriers hold it back, so the barriers are less sure. The edges are read just behind the relaxed atoms.", "A negative barrier's size isn't reliable, since the edges were corrected after the charge had settled, and the k-mesh misses the band's extremum. It means that there is little or no barrier, and that the other is about the gap."]}, "run_times": ["structure search with the learned potential PET-MAD and D3 (62 atoms): 149 s on 16 vCPUs (AMD EPYC).", "r²SCAN+rVV10 potentials and edges of a bulk crystal in our DFT code (12 atoms): 10 s on 16 vCPUs (Intel Xeon).", "HSE06 band edges of a bulk crystal in our DFT code (12 atoms): 24 s on 16 vCPUs (AMD EPYC).", "r²SCAN+rVV10 relaxation of a slab in our DFT code, 7 runs (30 to 62 atoms): 28 to 148 s each on 16 vCPUs (AMD EPYC, Intel Xeon).", "r²SCAN+rVV10 single point of a slab in our DFT code, 6 runs (30 to 62 atoms): 31 to 159 s each on 16 vCPUs (AMD EPYC).", "r²SCAN+rVV10 single point of a slab in our DFT code (62 atoms): 701 s on 16 vCPUs (AMD EPYC)."]}